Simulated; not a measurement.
{"formula": "Ca3Sc2(SeO3)6", "space_group": "R-3c", "property": "band gap", "method": {"name": "HSE06, without phonons or spin–orbit coupling, but for the values that name the coupling", "program": "dft", "known_error": "In our tests on crystals other than halides to which it gave 4 to 6 eV, HSE06 missed 14 measured band gaps by 0.4 eV on average, nearly always too narrow, and 28 edges of absorption by as much, either way."}, "values": {"band_gap_eV": 5.38, "gap_type": "direct", "valence_top_at": "Γ", "conduction_bottom_at": "Γ", "least_direct_gap_eV": 5.38, "band_gap_with_spin_orbit_eV": 5.38}, "structure": {"cell": {"a": 8.612, "c": 40.181}, "sites": [["Ca", "18e", 0.4117, 0, 0.25], ["Sc", "6a", 0, 0, 0.25], ["Sc", "6b", 0, 0, 0], ["Se", "36f", 0.0146, 0.3013, 0.8022], ["O", "36f", 0.0643, 0.232, 0.3925], ["O", "36f", 0.0688, 0.2184, 0.0316], ["O", "36f", 0.1018, 0.2264, 0.2184]], "relaxed_in": "r²SCAN", "starting_structure": "a guess, made by putting other elements into another crystal's structure, and relaxing or resizing it with learned potentials"}, "ground_state": {"method": "r²SCAN", "program": "dft", "energy_above_hull_meV_per_atom": 0, "band_gap_eV": 4.35, "magnetic_order": "none"}, "notes_on_the_results": {"notes": ["Spin–orbit coupling doesn't change the gap in r²SCAN on this structure, and so is taken not to change HSE06's."]}, "run_times": {"this_property": ["HSE06 single point with band energies (58 atoms, 16 k-points, bands at 2 k-points): 80 s on 32 vCPUs (AMD EPYC).", "r²SCAN+SOC single point with band energies (58 atoms, 16 k-points, with a search for the band edges over many further k-points): 51 s on 16 vCPUs (AMD EPYC).", "Together these used 56 vCPU-minutes.", "Of these, the runs added for a study of the band edges with spin–orbit coupling (methods run: r²SCAN+SOC) used 14 vCPU-minutes.", "A calculation may also rest on runs that weren't added for it."]}}